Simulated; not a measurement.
{"property": "segregation of a dopant, solute or vacancy to a planar fault", "host": "Ru", "host_structure": "fcc", "fault": "coherent twin boundary on (1 1 1)", "guest": "a vacancy of Ru", "series": ["Guests on sites of Ru at the coherent twin boundary on (1 1 1) in fcc Ru"], "definition": "A segregation energy is that of the cell with the guest at a site, less that with it at the reference, 8.7 Å from the fault's middle. A negative one means that the fault binds the guest.", "method": "r²SCAN, with plane waves and PAW, in a fixed periodic cell of 192 sites, in which the faults lie 17 Å apart and the guest 9.3 Å from its images. The learned potential PET-MAD, which knows no charge, relaxed 15 starts, with the guest or its neighbours pushed off each site. r²SCAN relaxed every atom, from each ideal site, keeping each start's symmetry. The plane waves faded out smoothly about a cutoff of 450 eV, with Gaussian smearing of 0.2 eV, and energies are taken to zero width. It was relaxed on 4×4×1 k-points, and its energy is on 7×7×2. The DFT code's search for lower electronic states ran on each final structure, on the coarser mesh, and included magnetic ones. PBEsol and RPBE repeated the main sites as single points on r²SCAN's structures, at 360 and 360 eV. The structures were scaled by 0.996 for PBEsol and 1.012 for RPBE, which brings the pure host to that functional's own volume. There is no spin–orbit coupling, and no vibration or temperature. Neighbours are listed out to 3.27 Å, or to 1.22 times the nearest one's distance if that is more.", "known_errors": "These segregation energies haven't been checked against measurements. Wider or longer cells, or denser k-meshes, moved the energies of ten substitutional solutes in nonmagnetic elemental metals by 0.005 eV (5%) on average, and at most by 0.02. Larger cells weren't tried in compounds. A search with three times the starts and no symmetry changed one of 13 cases drawn at random, none of them an interstitial, by over 0.01 eV. That was Ni in TiN, by 0.06, which can leave its site in several directions. A metal's expansion is an estimate, corrected by the finer mesh's stress and a guessed stiffness, and can differ by 0.05 Å from its relaxed structure's.", "doubts": ["Some of these results are doubtful; see the notes after them."], "segregation_energy_on_the_site_nearest_the_fault's_middle_eV": {"r2SCAN": -0.083, "PBEsol": -0.081, "RPBE": -0.063}, "agreement": "The methods agree on the sign. They span 0.02, or 26% of their mean size.", "lowest_site_near_the_fault": {"height_ang": -4.36, "segregation_energy_eV": {"r2SCAN": -0.144, "PBEsol": -0.145, "RPBE": -0.131}}, "sites": [{"height_ang": 0.0, "segregation_energy_eV": {"r2SCAN": -0.083, "PBEsol": -0.081, "RPBE": -0.063}, "r2SCAN": {"without_the_guest": {"stacking": "hexagonal", "neighbours_ang": "6 Ru at 2.638, 6 Ru at 2.677", "bader_charge_e": 0.01}, "neighbours_ang": "6 Ru at 2.646, 6 Ru at 2.652", "segregation_on_the_coarser_mesh_eV": -0.076}}, {"height_ang": -2.14, "segregation_energy_eV": {"r2SCAN": -0.032, "PBEsol": -0.034, "RPBE": -0.022}, "r2SCAN": {"without_the_guest": {"stacking": "cubic", "neighbours_ang": "3 Ru at 2.638, 6 Ru at 2.677, 3 Ru at 2.709", "bader_charge_e": 0.0}, "neighbours_ang": "3 Ru at 2.589, 6 Ru at 2.685, 3 Ru at 2.690", "segregation_on_the_coarser_mesh_eV": -0.047}}, {"height_ang": -4.36, "segregation_energy_eV": {"r2SCAN": -0.144, "PBEsol": -0.145, "RPBE": -0.131}, "r2SCAN": {"without_the_guest": {"stacking": "cubic", "neighbours_ang": "3 Ru at 2.661, 6 Ru at 2.677, 3 Ru at 2.709", "bader_charge_e": -0.01}, "neighbours_ang": "3 Ru at 2.645, 6 Ru at 2.680, 3 Ru at 2.709", "segregation_on_the_coarser_mesh_eV": -0.135}}, {"height_ang": -6.53, "segregation_energy_eV": {"r2SCAN": 0.033}, "r2SCAN": {"without_the_guest": {"stacking": "cubic", "neighbours_ang": "3 Ru at 2.661, 6 Ru at 2.677, 3 Ru at 2.682", "bader_charge_e": 0.01}, "neighbours_ang": "3 Ru at 2.631, 3 Ru at 2.664, 6 Ru at 2.679", "segregation_on_the_coarser_mesh_eV": 0.024}}, {"height_ang": -8.72, "role": "the reference", "stands_at_eV": 0.0, "r2SCAN": {"without_the_guest": {"stacking": "cubic", "neighbours_ang": "6 Ru at 2.677, 6 Ru at 2.682", "bader_charge_e": 0.0}, "neighbours_ang": "6 Ru at 2.669, 6 Ru at 2.681"}}], "relaxation_volume_at_the_reference_from_the_cell's_pressure_r2SCAN_ang3": -3.7, "clean_fault_r2SCAN": {"energy_mJ_per_m2": -252, "expansion_along_the_normal_ang": -0.04, "volume_for_each_site_ang3": 13.53}, "perfect_crystal_r2SCAN": {"space_group": "Fm-3m (225)", "unstrained_cell_to_which_the_indices_refer": {"a_ang": 3.786, "b_ang": 3.786, "c_ang": 3.786, "alpha": 90.0, "beta": 90.0, "gamma": 90.0}, "bulk_modulus_at_fixed_shape_and_sites_GPa": 332}, "structures_r2SCAN": {"about": "The atoms are those nearest the guest, in Å from it, with z along the fault's normal.", "cell_ang": [[8.031, -4.636, 0.0], [0.0, 9.273, 0.0], [0.0, 0.0, 34.883]], "at_a_height_of_0.0_ang": ["Ru 1.321 2.292 0.000", "Ru 2.646 -0.002 0.000", "Ru -1.324 -2.290 0.000", "Ru 1.324 -2.290 0.000", "Ru -2.646 -0.002 0.000", "Ru -1.321 2.292 0.000", "Ru -1.338 0.772 -2.156", "Ru -1.338 0.772 2.156", "Ru 0.000 -1.544 -2.156", "Ru 0.000 -1.544 2.156", "Ru 1.338 0.772 -2.156", "Ru 1.338 0.772 2.156", "Ru -2.665 -1.539 -2.121", "Ru -2.665 -1.539 2.121", "Ru 2.665 -1.539 -2.121", "Ru 2.665 -1.539 2.121", "Ru 0.000 3.078 -2.121", "Ru 0.000 3.078 2.121", "Ru 4.014 0.774 -2.129", "Ru 4.014 0.774 2.129", "Ru -2.678 3.089 -2.129", "Ru -2.678 3.089 2.129", "Ru -1.337 -3.863 -2.129", "Ru -1.337 -3.863 2.129", "Ru 1.337 -3.863 -2.129", "Ru 1.337 -3.863 2.129", "Ru 2.678 3.089 -2.129", "Ru 2.678 3.089 2.129", "Ru -4.014 0.774 -2.129", "Ru -4.014 0.774 2.129"], "at_the_reference": ["Ru 1.337 0.772 -2.177", "Ru -1.337 -0.772 2.177", "Ru 1.337 -0.772 2.177", "Ru 0.000 -1.544 -2.177", "Ru 0.000 1.544 2.177", "Ru -1.337 0.772 -2.177", "Ru 1.340 2.321 0.000", "Ru 2.681 0.000 0.000", "Ru -1.340 -2.321 0.000", "Ru 1.340 -2.321 0.000", "Ru -2.681 0.000 0.000", "Ru -1.340 2.321 0.000", "Ru 2.660 1.536 2.175", "Ru -2.660 -1.536 -2.175", "Ru 0.000 -3.072 2.175", "Ru 2.660 -1.536 -2.175", "Ru -2.660 1.536 2.175", "Ru 0.000 3.072 -2.175", "Ru 1.334 0.770 4.355", "Ru -1.334 -0.770 -4.355", "Ru 0.000 -1.540 4.355", "Ru 1.334 -0.770 -4.355", "Ru -1.334 0.770 4.355", "Ru 0.000 1.540 -4.355", "Ru 4.015 2.318 0.000", "Ru 0.000 -4.636 0.000", "Ru 4.015 -2.318 0.000", "Ru 2.678 -3.093 2.192", "Ru 1.339 -3.866 -2.192", "Ru -1.339 3.866 2.192"]}, "notes_on_the_results": {"doubts": ["The two farthest sites differ by 0.033 eV, or 23% of the largest energy near the fault, so the reference is that uncertain."]}, "run_times": ["r²SCAN relaxation of the perfect crystal, in the DFT code (1 atoms): 14 s on 8 vCPUs (AMD EPYC).", "r²SCAN relaxation of a fault, with single points of it and of the perfect crystal, in the DFT code (16 atoms): 452 s on 16 vCPUs (AMD EPYC).", "a search of a guest's sites and forms on the learned potential PET-MAD (192 atoms): 64 s on 16 vCPUs (AMD EPYC).", "r²SCAN runs of the wide cell without a guest, in the DFT code, 2 runs (192 atoms): 290 to 582 s each on 16 vCPUs (AMD EPYC, Intel Xeon).", "r²SCAN relaxation and single point of a guest at one site, in the DFT code, 5 runs (191 atoms): 1,931 to 3,967 s each on 32 vCPUs (AMD EPYC 9755, Intel Xeon).", "PBEsol search for the perfect crystal's volume, in the DFT code (1 atoms): 8 s on 8 vCPUs (AMD EPYC).", "PBEsol single points on r²SCAN's structures, in the DFT code, 4 runs (191 atoms): 855 to 4,505 s each on 16 vCPUs (AMD EPYC 9755, Intel Xeon 6975P-C, Intel Xeon Platinum 8488C).", "RPBE search for the perfect crystal's volume, in the DFT code (1 atoms): 7 s on 8 vCPUs (AMD EPYC).", "RPBE single points on r²SCAN's structures, in the DFT code, 4 runs (191 atoms): 1,006 to 2,109 s each on 16 vCPUs (Intel Xeon 6975P-C)."]}